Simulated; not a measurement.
{"formula": "ScCm2TaO7", "space_group": "Imma", "property": "effective masses", "method": {"name": "r²SCAN without spin–orbit coupling or phonons, as the bare bands' conductivity masses, averaged over each edge's carriers at 300 K", "program": "The DFT code and BoltzTraP2 26.3.1"}, "notes": ["A carrier's mass is the harmonic mean over directions.", "The distance to the next band is the least at one k-point, among the states within 0.1 eV of the edge.", "The masses are averaged over magnetic domains.", "The moments are held in their order, which a real crystal may have lost at 300 K. Another order, even of nearly the same energy, can halve or double a heavy mass.", "In reality an actinide's 5f bands are much changed by spin–orbit coupling and by correlation, which are left out, so the figures for any edge that is made of them are only a rough guide.", "Coordinates of k are in the reciprocal axes of the conventional cell.", "The remaining notes are on the crystal's structure and ground state.", "Nearly all the compounds of Cm from which the hull is built are copies of like elements' compounds, so a missing competing phase is likelier than usual.", "In a wide-gap oxide of Ti, V, Nb, Ta, Mo or W, the gap in r²SCAN is typically 0 to 15% below the measured edge of absorption, by our tests.", "With spin–orbit coupling a gap in r²SCAN is usually too narrow, so it needn't be nearer the real one than the gap without.", "r²SCAN can choose the wrong magnetic order, or give one to a crystal that really has none."], "caution": "Some of these results are doubtful; see the notes after them.", "values": {"electron_mass_mₑ": 0.84, "electron_masses_by_direction_mₑ": {"along a": 0.78, "along c": 0.81, "along b": 0.97}, "electron_density_of_states_mass_mₑ": 0.78, "effective_density_of_conduction_states_at_300_K_per_cm3": 1.7e+19, "conduction_bottom_at": "Γ", "distance_to_the_next_conduction_band_of_its_spin_eV": 0.08, "hole_mass_mₑ": 6.9, "hole_masses_by_direction_mₑ": {"along a": 5.8, "along c": 6.6, "along b": 9.1}, "hole_density_of_states_mass_mₑ": 8.9, "effective_density_of_valence_states_at_300_K_per_cm3": 6.6e+20, "valence_top_at": "near k = (0.38, 0.62, 0.24)", "distance_to_the_next_valence_band_of_its_spin_eV": 0.23}, "structure": {"cell": {"a": 7.402, "b": 7.503, "c": 10.527}, "sites": [["Sc", "4c", 0.25, 0.25, 0.25], ["Cm", "4a", 0, 0, 0], ["Cm", "4d", 0.25, 0.25, 0.75], ["Ta", "4b", 0, 0, 0.5], ["O", "4e", 0, 0.25, 0.1554], ["O", "4e", 0, 0.25, 0.5646], ["O", "4e", 0, 0.25, 0.8717], ["O", "16j", 0.1967, 0.034, 0.3752]], "relaxed_in": "r²SCAN", "starting_structure": "a guess, made by putting other elements into another crystal's structure, with its cell estimated from like compounds, by learned potentials and a fit to DFT's volumes"}, "ground_state": {"method": "r²SCAN", "program": "dft", "energy_above_hull_meV_per_atom": 11, "magnetic_order": "antiferromagnetic"}, "notes_on_the_results": {"notes": ["The valence band comes within 0.02 eV of its top at a point near k = (0.4, 0.6, 0.2) too."], "on_the_method": {"known_error": "We have no test on magnets or on bands as narrow as its holes', whose masses depend strongly on the functional, and whose real carriers often hop as small polarons."}}, "run_times": {"this_property": ["r²SCAN single point with band energies, 6 runs (22 atoms, 5×5×5 k-mesh, spin-polarised): from 68 s (bands at 1 k-point) to 3.2 min (bands at 320 k-points) on 16 vCPUs (Intel Xeon), summing to 13 min.", "BoltzTraP2, band interpolation and Boltzmann transport (22 atoms, 12 bands, 632 irreducible k-points): 8 s on 4 vCPUs (AMD EPYC).", "Together these used 3.5 vCPU-hours."]}}